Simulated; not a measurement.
{"series": "Single impacts of Ar at 50 eV on a rearranged form of amorphous Al₂O₃ with F, along the normal", "what_changes": "the aim", "about": "These values are gathered from the members' own records, and the series may have further members that aren't given here. A pair of members is compared in the methods that have both. The methods disagree on it if two put it in opposite orders, each by more than any stated margin, and it's otherwise too close to tell if one is within that margin. Signs are counted likewise. A percentage is null where the mean size is within the margin. Agreement between methods doesn't show that they're right.", "quantities": [{"quantity": "the share of its energy that the projectile takes away, in %", "methods_and_checks": ["Each value is from one trajectory of a neutral atom into a slab at rest, by Born–Oppenheimer dynamics in VASP in the functional that is named. It hasn't been checked against measurements. The periodic cells are small, which can change what leaves and the damage. Such cells were tested against much larger ones with Ar, on a learned potential. Where either cell lost an atom off its top, both lost as many in about 70%. The counts of broken bonds differed by 28% of their mean. Bonds are judged by distance."], "members": [{"member": "a point 0.1 Å from the highest Al atom", "note": "In r²SCAN: The Ar is reflected, and keeps 1.72 eV (3.4% of its energy). Nothing else leaves within 537 fs. Once relaxed, atoms of the slab that have moved by over 1 Å: 3 Al and 2 F (the deepest began 3.1 Å beneath the host's top). The furthest move is 2.56 Å. Bonds between its remaining atoms that are broken: 3 Al–O and 3 Al–F. New ones: 6 Al–O and 2 Al–F (1.64 to 2.14 Å).", "r²SCAN": 3.4}, {"member": "a point 0.1 Å from the highest atom, which is F", "note": "In r²SCAN: The Ar is reflected, and keeps 1.06 eV (2.1% of its energy). Nothing else leaves within 402 fs. Once relaxed, atoms of the slab that have moved by over 1 Å: 1 Al and 2 F (the deepest began level with the host's top), of which 1 took a like atom's place. The furthest move is 5.46 Å. Bonds between its remaining atoms that are broken: 3 Al–F and 1 Al–O. New ones: 3 Al–F (1.65 to 1.80 Å).", "r²SCAN": 2.1}, {"member": "a point 0.1 Å from the middle of the widest gap between the top atoms", "note": "In r²SCAN: The Ar is reflected, and keeps 1.97 eV (3.9% of its energy). Nothing else leaves within 264 fs. The impact reaches the slab's back, so the slab wasn't relaxed. Its own record lists a doubt.", "r²SCAN": 3.9}, {"member": "point 1 of an evenly scattered sequence", "note": "In r²SCAN: The Ar is still trapped at the end, and once relaxed lies 4.3 Å beneath the host's top, 2.38 Å from the nearest O. Nothing leaves within 241 fs. Once relaxed, atoms of the slab that have moved by over 1 Å: 1 Al and 1 F (the deepest began 0.5 Å beneath the host's top). The furthest move is 5.02 Å. Bonds between its remaining atoms that are broken: 1 Al–O and 1 Al–F. New ones: 3 Al–O and 2 Al–F (1.90 to 2.13 Å). Its own record lists a doubt.", "r²SCAN": 0.0}, {"member": "point 2 of an evenly scattered sequence", "note": "In r²SCAN: The Ar is reflected, and keeps 2.79 eV (5.6% of its energy). Nothing else leaves within 530 fs. No bond is left broken or new.", "r²SCAN": 5.6}]}, {"quantity": "the projectile's greatest depth beneath the host's highest atom, in Å", "methods_and_checks": ["Each value is from one trajectory of a neutral atom into a slab at rest, by Born–Oppenheimer dynamics in VASP in the functional that is named. It hasn't been checked against measurements."], "members": [{"member": "a point 0.1 Å from the highest Al atom", "r²SCAN": -0.92}, {"member": "a point 0.1 Å from the highest atom, which is F", "r²SCAN": 0.85}, {"member": "a point 0.1 Å from the middle of the widest gap between the top atoms", "note": "Its own record lists a doubt.", "r²SCAN": 0.57}, {"member": "point 1 of an evenly scattered sequence", "note": "Its own record lists a doubt.", "r²SCAN": 4.43}, {"member": "point 2 of an evenly scattered sequence", "r²SCAN": 1.19}]}, {"quantity": "the greatest kinetic energy of any of the slab's atoms, in eV", "methods_and_checks": ["Each value is from one trajectory of a neutral atom into a slab at rest, by Born–Oppenheimer dynamics in VASP in the functional that is named. It hasn't been checked against measurements."], "members": [{"member": "a point 0.1 Å from the highest Al atom", "r²SCAN": 20.9}, {"member": "a point 0.1 Å from the highest atom, which is F", "r²SCAN": 33.71}, {"member": "a point 0.1 Å from the middle of the widest gap between the top atoms", "note": "Its own record lists a doubt.", "r²SCAN": 21.05}, {"member": "point 1 of an evenly scattered sequence", "note": "Its own record lists a doubt.", "r²SCAN": 15.21}, {"member": "point 2 of an evenly scattered sequence", "r²SCAN": 19.85}]}, {"quantity": "the potential energy at the step with the greatest force on the projectile, in eV", "methods_and_checks": ["Single points in VASP on structures from one r²SCAN trajectory for each member, counted from the slab at rest and the projectile far away. All the methods share those structures, and what an impact leaves is partly chance, so their agreement doesn't make a jump between members a trend. No such energy has been checked against a measurement."], "members": [{"member": "a point 0.1 Å from the highest Al atom", "r²SCAN": 11.63, "r²SCAN+rVV10": 11.46, "PBEsol": 11.24, "RPBE": 12.33}, {"member": "a point 0.1 Å from the highest atom, which is F", "r²SCAN": 19.44, "r²SCAN+rVV10": 19.31, "PBEsol": 18.49, "RPBE": 19.6}, {"member": "a point 0.1 Å from the middle of the widest gap between the top atoms", "note": "Its own record lists a doubt.", "r²SCAN": 25.35, "r²SCAN+rVV10": 25.2, "PBEsol": 24.55, "RPBE": 26.08}, {"member": "point 1 of an evenly scattered sequence", "note": "Its own record lists a doubt.", "r²SCAN": 14.76, "r²SCAN+rVV10": 14.57, "PBEsol": 13.96, "RPBE": 15.24, "HSE06": 14.84}, {"member": "point 2 of an evenly scattered sequence", "r²SCAN": 25.43, "r²SCAN+rVV10": 25.26, "PBEsol": 24.58, "RPBE": 26.2}], "agreement": {"margin": 0.2, "all methods": {"on_each_member's_sign": {"agree": 5, "disagree": 0}, "on_each_pair's_order": {"agree": 9, "disagree": 0, "too_close_to_tell": 1}}, "r²SCAN+rVV10 against r²SCAN": {"on_each_member's_sign": {"agree": 5, "disagree": 0}, "on_each_pair's_order": {"agree": 9, "disagree": 0, "too_close_to_tell": 1}, "mean_difference": -0.162, "mean_absolute_difference_as_percent_of_the_mean_size": 0.8, "mean_absolute_difference_in_changes_between_members_as_percent_of_their_mean_size": 0.4}, "PBEsol against r²SCAN": {"on_each_member's_sign": {"agree": 5, "disagree": 0}, "on_each_pair's_order": {"agree": 9, "disagree": 0, "too_close_to_tell": 1}, "mean_difference": -0.758, "mean_absolute_difference_as_percent_of_the_mean_size": 3.9, "mean_absolute_difference_in_changes_between_members_as_percent_of_their_mean_size": 3.1}, "RPBE against r²SCAN": {"on_each_member's_sign": {"agree": 5, "disagree": 0}, "on_each_pair's_order": {"agree": 9, "disagree": 0, "too_close_to_tell": 1}, "mean_difference": 0.568, "mean_absolute_difference_as_percent_of_the_mean_size": 2.9, "mean_absolute_difference_in_changes_between_members_as_percent_of_their_mean_size": 3.8}}}, {"quantity": "the lasting energy of the relaxed slab and of all that left it, in eV", "methods_and_checks": ["Single points in VASP on structures from one r²SCAN trajectory for each member, counted from the slab at rest and the projectile far away. All the methods share those structures, and what an impact leaves is partly chance, so their agreement doesn't make a jump between members a trend. No such energy has been checked against a measurement. The periodic cells are small, which can change what leaves and the damage. Such cells were tested against much larger ones with Ar, on a learned potential. Where either cell lost an atom off its top, both lost as many in about 70%. The counts of broken bonds differed by 28% of their mean. Bonds are judged by distance."], "members": [{"member": "a point 0.1 Å from the highest Al atom", "r²SCAN": 1.8, "r²SCAN+rVV10": 1.76, "PBEsol": 1.42, "RPBE": 1.39}, {"member": "a point 0.1 Å from the highest atom, which is F", "r²SCAN": 1.17, "r²SCAN+rVV10": 1.21, "PBEsol": 1.12, "RPBE": 0.84}, {"member": "a point 0.1 Å from the middle of the widest gap between the top atoms", "note": "The impact reaches the slab's back, so the slab wasn't relaxed. Its own record lists a doubt."}, {"member": "point 1 of an evenly scattered sequence", "note": "Its own record lists a doubt.", "r²SCAN": 5.41, "r²SCAN+rVV10": 5.11, "PBEsol": 4.84, "RPBE": 6.25}, {"member": "point 2 of an evenly scattered sequence", "note": "No bond is left broken or new."}], "agreement": {"margin": 0.3, "all methods": {"on_each_member's_sign": {"agree": 3, "disagree": 0}, "on_each_pair's_order": {"agree": 2, "disagree": 0, "too_close_to_tell": 1}}, "r²SCAN+rVV10 against r²SCAN": {"on_each_member's_sign": {"agree": 3, "disagree": 0}, "on_each_pair's_order": {"agree": 3, "disagree": 0}, "mean_difference": -0.1, "mean_absolute_difference_as_percent_of_the_mean_size": 4.5, "mean_absolute_difference_in_changes_between_members_as_percent_of_their_mean_size": 8.0}, "PBEsol against r²SCAN": {"on_each_member's_sign": {"agree": 3, "disagree": 0}, "on_each_pair's_order": {"agree": 2, "disagree": 0, "too_close_to_tell": 1}, "mean_difference": -0.333, "mean_absolute_difference_as_percent_of_the_mean_size": 11.9, "mean_absolute_difference_in_changes_between_members_as_percent_of_their_mean_size": 12.3}, "RPBE against r²SCAN": {"on_each_member's_sign": {"agree": 3, "disagree": 0}, "on_each_pair's_order": {"agree": 3, "disagree": 0}, "mean_difference": 0.0333, "mean_absolute_difference_as_percent_of_the_mean_size": 18.9, "mean_absolute_difference_in_changes_between_members_as_percent_of_their_mean_size": 29.5}}}]}